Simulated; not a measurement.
{"series": "Ordered monolayers: R = biphenyl-4-yl; bare α-Al₂O₃(0001); 3.41 molecules per nm²", "what_changes": "the head", "about": "These values are gathered from the members' own records, and the series may have further members that aren't given here. A pair of members is compared in the methods that have both. The methods disagree on it if two put it in opposite orders, each by more than any stated margin, and it's otherwise too close to tell if one is within that margin. Signs are counted likewise. A percentage is null where the mean size is within the margin. Agreement between methods doesn't show that they're right.", "quantities": [{"quantity": "the energy of the equation, per molecule, in eV", "methods_and_checks": ["Plane-wave PAW DFT in VASP 6.6.1, at 0 K with no vibrations. rev-vdW-DF2 relaxed the structures, and r²SCAN+rVV10, optB88-vdW and BEEF-vdW are single points on those. These calculations missed our marks against measured monolayers, as their changes of work function are off by 69 to 87%, mostly too negative, and their energies are unchecked. A second, harder search of 55 random layers found a packing over 0.1 eV lower for 3 of them, by up to 0.3 eV (16%). It moved their changes of work function, which depend strongly on the packing, by about 0.14 eV (12%) on average, and by up to 1.6 eV."], "members": [{"member": "R–COOH → RCOO* + H*", "rev-vdW-DF2": -2.95, "r²SCAN+rVV10": -3.05, "optB88-vdW": -3.33, "BEEF-vdW": -2.78}, {"member": "R–PO(OH)₂ → RPO₃H* + H*", "note": "Protons moved as it relaxed. In each cell the molecules have given 3 to the face, where by the equation they give 2. The values are of the relaxed structure. One of the face's Al has moved by 0.8 Å under the layer, and the values include that change of the face.", "rev-vdW-DF2": -4.09, "r²SCAN+rVV10": -4.31, "optB88-vdW": -4.51, "BEEF-vdW": -3.64}, {"member": "R–SH → RS* + H*", "rev-vdW-DF2": -1.96, "r²SCAN+rVV10": -2.08, "optB88-vdW": -2.3, "BEEF-vdW": -1.56}], "agreement": {"margin": 0.1, "all methods": {"on_each_member's_sign": {"agree": 3, "disagree": 0}, "on_each_pair's_order": {"agree": 3, "disagree": 0}}, "r²SCAN+rVV10 against rev-vdW-DF2": {"on_each_member's_sign": {"agree": 3, "disagree": 0}, "on_each_pair's_order": {"agree": 3, "disagree": 0}, "mean_difference": -0.147, "mean_absolute_difference_as_percent_of_the_mean_size": 4.9, "mean_absolute_difference_in_changes_between_members_as_percent_of_their_mean_size": 5.6}, "optB88-vdW against rev-vdW-DF2": {"on_each_member's_sign": {"agree": 3, "disagree": 0}, "on_each_pair's_order": {"agree": 3, "disagree": 0}, "mean_difference": -0.38, "mean_absolute_difference_as_percent_of_the_mean_size": 12.7, "mean_absolute_difference_in_changes_between_members_as_percent_of_their_mean_size": 3.8}, "BEEF-vdW against rev-vdW-DF2": {"on_each_member's_sign": {"agree": 3, "disagree": 0}, "on_each_pair's_order": {"agree": 3, "disagree": 0}, "mean_difference": 0.34, "mean_absolute_difference_as_percent_of_the_mean_size": 11.3, "mean_absolute_difference_in_changes_between_members_as_percent_of_their_mean_size": 13.1}}}, {"quantity": "the change of work function, in eV", "methods_and_checks": ["Plane-wave PAW DFT in VASP 6.6.1, at 0 K with no vibrations. rev-vdW-DF2 relaxed the structures, and r²SCAN+rVV10, optB88-vdW and BEEF-vdW are single points on those. These calculations missed our marks against measured monolayers, as their changes of work function are off by 69 to 87%, mostly too negative, and their energies are unchecked. A second, harder search of 55 random layers found a packing over 0.1 eV lower for 3 of them, by up to 0.3 eV (16%). It moved their changes of work function, which depend strongly on the packing, by about 0.14 eV (12%) on average, and by up to 1.6 eV."], "members": [{"member": "R–COOH → RCOO* + H*", "rev-vdW-DF2": -1.33, "r²SCAN+rVV10": -1.31, "optB88-vdW": -1.34, "BEEF-vdW": -1.26}, {"member": "R–PO(OH)₂ → RPO₃H* + H*", "note": "Protons moved as it relaxed. In each cell the molecules have given 3 to the face, where by the equation they give 2. The values are of the relaxed structure. One of the face's Al has moved by 0.8 Å under the layer, and the values include that change of the face.", "rev-vdW-DF2": -1.21, "r²SCAN+rVV10": -1.16, "optB88-vdW": -1.21, "BEEF-vdW": -1.12}, {"member": "R–SH → RS* + H*", "rev-vdW-DF2": 0.58, "r²SCAN+rVV10": 0.68, "optB88-vdW": 0.59, "BEEF-vdW": 0.69}], "agreement": {"margin": 0.3, "all methods": {"on_each_member's_sign": {"agree": 3, "disagree": 0}, "on_each_pair's_order": {"agree": 2, "disagree": 0, "too_close_to_tell": 1}}, "r²SCAN+rVV10 against rev-vdW-DF2": {"on_each_member's_sign": {"agree": 3, "disagree": 0}, "on_each_pair's_order": {"agree": 2, "disagree": 0, "too_close_to_tell": 1}, "mean_difference": 0.0567, "mean_absolute_difference_as_percent_of_the_mean_size": 5.4, "mean_absolute_difference_in_changes_between_members_as_percent_of_their_mean_size": 4.2}, "optB88-vdW against rev-vdW-DF2": {"on_each_member's_sign": {"agree": 3, "disagree": 0}, "on_each_pair's_order": {"agree": 2, "disagree": 0, "too_close_to_tell": 1}, "mean_difference": 0.0, "mean_absolute_difference_as_percent_of_the_mean_size": 0.6, "mean_absolute_difference_in_changes_between_members_as_percent_of_their_mean_size": 1.0}, "BEEF-vdW against rev-vdW-DF2": {"on_each_member's_sign": {"agree": 3, "disagree": 0}, "on_each_pair's_order": {"agree": 2, "disagree": 0, "too_close_to_tell": 1}, "mean_difference": 0.09, "mean_absolute_difference_as_percent_of_the_mean_size": 8.7, "mean_absolute_difference_in_changes_between_members_as_percent_of_their_mean_size": 2.1}}}]}